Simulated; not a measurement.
{"material": "Ima2 Ba₂In₂O₅(100) on P-3m1 Ba₃MgNb₂O₉(10-12)", "family": "junctions of semiconductors and insulators", "design": {"substrate": "Ba3MgNb2O9", "film": "Ba2In2O5", "fit": 1}, "method": "One abrupt interface between two stoichiometric slabs in vacuum, at 0 K, with the film strained to the substrate. Indices are on the axes of each space group's standard setting. Each crystal was relaxed beforehand in r²SCAN+rVV10 in VASP. The learned potential PET-MAD ranked its faces and endings, and with D3 chose the arrangement, and but for magnetic metals and some other magnets set the film's thinning and inner displacements and each slab's far face, which DFT holds as they are. r²SCAN+rVV10 in our DFT code (PAW, 480 eV, dipole correction) relaxed up to 6 Å on each side of the interface, and the same atoms of each slab alone, for up to three pairs of endings. The values are those of the pair with the highest work of separation less the cost of its two cuts, which is the potential's less what the bare slabs gain in DFT. Band edges are those of the unstrained bulk crystals in HSE06, plus any spin–orbit shift from r²SCAN in VASP, lined up by the atoms' potentials in each slab's middle, and followed to the interface along any field there.", "check_against_measurements": {"summary": "The valence offsets were compared with published measurements on 103 pairs, whatever face was measured, and the conduction offsets on 40, many of them derived from measured gaps. They were 0.91 and 0.93 eV off (root mean square). Half of the valence offsets were within 0.38 eV, but 19 missed by over 1 eV, and the worst by 3.9 eV. Sorted afterwards, those with a face that is said to be made neutral by a partly filled plane, or with a warning of a field, did no better than predicting no change, and those with a gap of over 6 eV were about 1.2 eV off. The work and the dipole are unchecked. About a fifth of the library was added after this comparison: most of its magnets, ordered alloys and semimetals, every crystal of over 24 atoms, and those with Pr, Nd or a noble gas.", "properties": {"valence offset": {"bar": "missed, with a mean error in a change of 0.92 eV, against a bar of 0.35 and 1.76 for predicting no change", "least_change_taken_as_resolved": "0.95 eV"}, "conduction offset": {"bar": "missed, with a mean error in a change of 0.70 eV, against a bar of 0.35 and 1.42 for predicting no change", "least_change_taken_as_resolved": "0.95 eV"}}}, "known_limit": "Our DFT code often warns that a k-mesh, which is shifted off Γ, lacks the crystal's symmetry. For 107 bulk crystals with that warning, the HSE06 gaps were within 0.1 eV of VASP's. Its effect on the slabs is untested.", "warnings": ["Nothing tests how far the two crystals would react in time, or whether this interface could be grown. Other faces, endings or oxygen contents can give very different values."], "caution": "Some of these results are doubtful; see the notes after them.", "substrate": {"formula": "Ba3MgNb2O9", "space_group": "P-3m1", "lattice_lengths_A": [5.762, 5.762, 7.072], "face": "(10-12)", "cells_in_the_ending": 1, "outer_planes_before_relaxing": "O₃, Ba₃MgNb₂O₃ at 1.4 Å, O₆ at 2.9 Å (the cut goes through a plane of O₆, and leaves it partly filled, with O₃)", "on_the_relaxed_bare_face": "each element's outermost atom lies at a depth of 0.0 Å for O, 1.1 Å for Ba, 1.1 Å for Nb and 1.6 Å for Mg", "hse06_gap_eV": 4.26, "r2scan_rvv10_gap_without_spin_orbit_coupling_eV": 3.29, "spin_orbit_coupling_included": true, "bare_ionisation_energy_eV": 7.07, "bare_electron_affinity_eV": 2.81}, "film": {"formula": "Ba2In2O5", "space_group": "Ima2", "lattice_lengths_A": [16.691, 6.109, 5.96], "face": "(100)", "cells_in_the_ending": 1, "outer_planes_before_relaxing": "InO, O₂ at 1.9 Å, Ba₂ at 2.4 Å (the cut goes through a plane of In₂O₂, and leaves it partly filled, with InO)", "on_the_relaxed_bare_face": "each element's outermost atom lies at a depth of 0.0 Å for O, 0.5 Å for In and 2.5 Å for Ba", "note": "The lattice lengths are the unstrained crystal's, and the bare levels the strained film's.", "hse06_gap_eV": 2.18, "r2scan_rvv10_gap_without_spin_orbit_coupling_eV": 1.34, "spin_orbit_coupling_included": true, "bare_ionisation_energy_eV": 5.91, "bare_electron_affinity_eV": 3.73}, "fit": "2 cells of Ba₂In₂O₅(100) on 1 of Ba₃MgNb₂O₉(10-12), with [001] along [1-210], in 70.5 Å² and 213 atoms; the film is strained by +0.1% and −3.3% in the plane and +1.9% along its normal", "values": {"valence_offset_eV": 2.05, "conduction_offset_eV": -0.03, "work_of_separation_J_per_m2": 1.73, "shortest_distance_across_A": 2.01, "interface_dipole_eV": 0.89, "alignment": "between types I and II, as the two conduction edges are nearly level"}, "standard_errors": {}, "definitions": {"valence_offset_eV": "The film's valence edge less the substrate's.", "conduction_offset_eV": "The film's conduction edge less the substrate's.", "work_of_separation_J_per_m2": "The energy to part the interface into two relaxed slabs, with the film still strained.", "shortest_distance_across_A": "The shortest distance between an atom of the substrate and one of the film.", "interface_dipole_eV": "How far joining raises the film's levels against the substrate's, from where a common vacuum level puts them."}, "search": ["the learned potential PET-MAD, with D3's dispersion, relaxed 32 placings, and has a work of separation of 1.76 J/m² for this one", "Ba₃MgNb₂O₉ ends, before relaxing and in one cell of its face, in O₃, Ba₃MgNb₂O₃ at 1.4 Å, O₆ at 2.9 Å (the cut goes through a plane of O₆, and leaves it partly filled, with O₃)", "Ba₂In₂O₅ ends, before relaxing and in one cell of its face, in InO, O₂ at 1.9 Å, Ba₂ at 2.4 Å (the cut goes through a plane of In₂O₂, and leaves it partly filled, with InO)"], "other_endings": [], "bonding": "shortest distance across 2.01 Å (O–Nb, the film's atom first); contacts within 1.17 times their covalent radii and 0.7 Å of both atoms' shortest: O–Nb 1.4 per nm² at 2.01 Å, O–Mg 1.4 per nm² at 2.01 Å, In–O 7.1 per nm² at 2.18–2.26 Å, O–Ba 2.8 per nm² at 2.43–2.65 Å", "structure": {"cell_A": [[5.762, 0.0, 0.0], [0.0, 12.231, 0.0], [0.0, 0.0, 60.48]], "symbols": "O O O Nb O Ba Ba Mg O Ba O Nb O O O O O O Nb O Ba Ba Mg O Ba O Nb O O O O O O Nb O Ba Ba Mg O Ba O Nb O O O O O O Nb O Ba Ba Mg O Ba O Nb O O O O O O Nb O Ba Ba Mg O Ba O Nb O O O O O O Nb O Ba Ba Mg O Ba O Nb O O O O O O Nb O Ba Ba Mg O Ba O Nb O O O In O O O Ba Ba O O In In O O Ba Ba O O In In O O O O Ba Ba O O In In O O Ba Ba O O In In O O O O Ba Ba O O In In O O Ba Ba O O In O In O O O Ba Ba O O In In O O Ba Ba O O In In O O O O Ba Ba O O In In O O Ba Ba O O In In O O O O Ba Ba O O In In O O Ba Ba O O In O", "substrate_atoms": 105, "positions_from_the_learned_potential_A": [[4.44, 10.16, 7.0], [1.43, 2.07, 6.88], [4.35, 2.09, 6.88], [2.89, 2.2, 7.93], [2.77, 8.17, 8.04], [0.03, 0.13, 7.89], [0.06, 8.26, 8.25], [2.88, 6.18, 8.46], [2.87, 12.17, 8.22], [0.01, 3.93, 8.13], [2.89, 4.18, 8.12], [3.09, 10.21, 8.27], [4.2, 10.11, 9.74], [1.33, 10.17, 9.32], [1.42, 2.14, 9.65], [4.34, 2.12, 9.64], [4.42, 6.19, 9.61], [1.36, 6.13, 9.63], [5.76, 6.16, 11.01], [0.0, 0.07, 11.01], [2.88, 4.02, 11.07], [2.87, 0.08, 11.03], [0.03, 10.22, 11.04], [5.74, 4.15, 11.08], [2.86, 8.19, 11.11], [0.03, 8.1, 11.09], [5.76, 1.98, 11.07], [1.4, 2.08, 12.44], [4.36, 2.08, 12.44], [4.32, 6.14, 12.5], [1.44, 6.14, 12.5], [1.48, 10.21, 12.55], [4.28, 10.21, 12.55], [2.88, 10.27, 13.87], [2.88, 4.17, 13.92], [5.76, 8.18, 13.94], [5.76, 4.1, 13.94], [2.88, 2.06, 13.94], [2.88, 8.18, 13.94], [0.0, 0.02, 13.94], [2.88, 12.19, 13.95], [2.88, 6.09, 14.01], [4.28, 6.15, 15.33], [1.48, 6.15, 15.33], [1.44, 10.21, 15.38], [4.32, 10.21, 15.38], [4.36, 2.05, 15.44], [1.4, 2.05, 15.44], [5.76, 2.11, 16.75], [0.0, 8.24, 16.81], [2.88, 0.02, 16.82], [2.88, 8.17, 16.82], [5.76, 6.13, 16.82], [5.76, 0.02, 16.82], [2.88, 4.09, 16.82], [5.76, 4.03, 16.84], [0.0, 10.16, 16.9], [1.4, 10.22, 18.21], [4.36, 10.22, 18.21], [4.32, 2.05, 18.27], [1.44, 2.05, 18.27], [1.48, 6.12, 18.32], [4.28, 6.12, 18.32], [2.88, 6.18, 19.64], [2.88, 0.08, 19.69], [5.76, 4.09, 19.71], [5.76, 0.01, 19.71], [2.88, 10.2, 19.71], [2.88, 4.09, 19.71], [0.0, 8.17, 19.71], [2.88, 8.1, 19.72], [2.88, 2.0, 19.78], [4.28, 2.06, 21.1], [1.48, 2.06, 21.1], [1.44, 6.12, 21.15], [4.32, 6.12, 21.15], [4.36, 10.19, 21.21], [1.4, 10.19, 21.21], [0.0, 10.3, 22.52], [5.76, 4.15, 22.58], [2.88, 8.18, 22.57], [2.88, 4.04, 22.6], [0.0, 2.01, 22.63], [0.0, 8.17, 22.6], [2.88, 0.04, 22.58], [0.0, 12.17, 22.55], [0.0, 6.06, 22.65], [1.37, 6.14, 24.0], [4.4, 6.14, 24.0], [4.28, 10.18, 24.03], [1.47, 10.18, 24.03], [1.51, 2.05, 24.08], [4.25, 2.05, 24.08], [2.88, 1.97, 25.44], [2.88, 8.14, 25.43], [0.01, 0.03, 26.95], [5.76, 8.28, 25.36], [2.88, 6.11, 25.3], [2.88, 12.22, 25.64], [0.0, 3.91, 25.44], [2.88, 4.1, 25.43], [2.88, 10.27, 25.5], [4.24, 9.92, 26.83], [1.52, 9.91, 26.83], [4.24, 2.32, 26.89], [2.89, 9.69, 53.09], [2.92, 11.5, 53.6], [2.88, 2.62, 51.38], [5.74, 0.2, 50.97], [0.01, 2.78, 50.61], [2.9, 0.01, 50.82], [1.47, 10.58, 48.94], [4.34, 10.55, 48.92], [2.89, 2.97, 48.65], [0.01, 12.12, 48.91], [1.46, 1.46, 48.66], [4.32, 1.46, 48.65], [0.02, 9.18, 46.93], [2.9, 12.07, 46.93], [2.78, 9.39, 46.45], [5.66, 11.86, 46.45], [0.18, 0.29, 44.54], [3.06, 2.61, 44.54], [2.24, 0.68, 44.54], [5.12, 2.22, 44.54], [5.66, 11.86, 42.61], [2.78, 9.38, 42.62], [2.9, 12.08, 42.14], [0.02, 9.17, 42.14], [4.35, 1.47, 40.41], [1.47, 1.43, 40.41], [0.01, 12.15, 40.28], [2.89, 2.98, 40.28], [4.35, 10.6, 40.16], [1.46, 10.64, 40.16], [2.9, 0.0, 38.43], [0.02, 2.9, 38.43], [5.66, 0.21, 37.95], [2.78, 2.69, 37.95], [3.06, 9.46, 36.03], [0.18, 11.79, 36.03], [5.12, 9.86, 36.03], [2.24, 11.39, 36.03], [2.78, 2.69, 34.11], [5.66, 0.21, 34.11], [0.02, 2.9, 33.64], [2.9, 12.23, 33.64], [1.46, 10.63, 31.76], [4.3, 10.64, 31.75], [2.89, 3.0, 31.83], [0.0, 12.17, 31.59], [1.49, 1.44, 31.59], [4.32, 1.47, 31.58], [0.0, 9.12, 29.88], [2.89, 12.13, 29.85], [2.88, 8.91, 29.47], [0.0, 12.01, 29.38], [2.88, 3.91, 27.61], [1.52, 2.32, 26.89], [2.89, 3.57, 53.09], [2.92, 5.39, 53.6], [2.88, 8.74, 51.38], [5.74, 6.31, 50.97], [0.01, 8.9, 50.61], [2.9, 6.12, 50.82], [1.47, 4.47, 48.94], [4.34, 4.43, 48.92], [2.89, 9.09, 48.65], [0.01, 6.0, 48.91], [1.46, 7.57, 48.66], [4.32, 7.58, 48.65], [0.02, 3.06, 46.93], [2.9, 5.96, 46.93], [2.78, 3.27, 46.45], [5.66, 5.74, 46.45], [0.18, 6.4, 44.54], [3.06, 8.73, 44.54], [2.24, 6.8, 44.54], [5.12, 8.33, 44.54], [5.66, 5.75, 42.61], [2.78, 3.27, 42.62], [2.9, 5.96, 42.14], [0.02, 3.06, 42.14], [4.35, 7.58, 40.41], [1.47, 7.55, 40.41], [0.01, 6.04, 40.28], [2.89, 9.1, 40.28], [4.35, 4.49, 40.16], [1.46, 4.53, 40.16], [2.9, 6.12, 38.43], [0.02, 9.01, 38.43], [5.66, 6.33, 37.95], [2.78, 8.8, 37.95], [3.06, 3.34, 36.03], [0.18, 5.67, 36.03], [5.12, 3.74, 36.03], [2.24, 5.27, 36.03], [2.78, 8.81, 34.11], [5.66, 6.33, 34.11], [0.02, 9.02, 33.64], [2.9, 6.11, 33.64], [1.45, 4.5, 31.99], [4.33, 4.49, 31.99], [2.88, 9.09, 31.83], [0.0, 6.02, 31.71], [1.43, 7.59, 31.75], [4.37, 7.63, 31.75], [0.01, 3.13, 29.85], [2.89, 6.05, 30.1], [2.88, 3.38, 29.53], [5.75, 5.77, 29.57], [2.88, 8.26, 27.59], [2.88, 6.11, 27.3]], "relaxed_positions_A": [[4.44, 10.16, 7.0], [1.43, 2.07, 6.88], [4.35, 2.09, 6.88], [2.89, 2.2, 7.93], [2.77, 8.17, 8.04], [0.03, 0.13, 7.89], [0.06, 8.26, 8.25], [2.88, 6.18, 8.46], [2.87, 12.17, 8.22], [0.01, 3.93, 8.13], [2.89, 4.18, 8.12], [3.09, 10.21, 8.27], [4.2, 10.11, 9.74], [1.33, 10.17, 9.32], [1.42, 2.14, 9.65], [4.34, 2.12, 9.64], [4.42, 6.19, 9.61], [1.36, 6.13, 9.63], [5.76, 6.16, 11.01], [0.0, 0.07, 11.01], [2.88, 4.02, 11.07], [2.87, 0.08, 11.03], [0.03, 10.22, 11.04], [5.74, 4.15, 11.08], [2.86, 8.19, 11.11], [0.03, 8.1, 11.09], [5.76, 1.98, 11.07], [1.4, 2.08, 12.44], [4.36, 2.08, 12.44], [4.32, 6.14, 12.5], [1.44, 6.14, 12.5], [1.48, 10.21, 12.55], [4.28, 10.21, 12.55], [2.88, 10.27, 13.87], [2.88, 4.17, 13.92], [5.76, 8.18, 13.94], [5.76, 4.1, 13.94], [2.88, 2.06, 13.94], [2.88, 8.18, 13.94], [0.0, 0.02, 13.94], [2.88, 12.19, 13.95], [2.88, 6.09, 14.01], [4.28, 6.15, 15.33], [1.48, 6.15, 15.33], [1.44, 10.21, 15.38], [4.32, 10.21, 15.38], [4.36, 2.05, 15.44], [1.4, 2.05, 15.44], [5.76, 2.11, 16.75], [0.0, 8.24, 16.81], [2.88, 0.02, 16.82], [2.88, 8.17, 16.82], [5.76, 6.13, 16.82], [5.76, 0.02, 16.82], [2.88, 4.09, 16.82], [5.76, 4.03, 16.84], [0.0, 10.16, 16.9], [1.4, 10.22, 18.21], [4.36, 10.22, 18.21], [4.32, 2.05, 18.27], [1.44, 2.05, 18.27], [1.48, 6.12, 18.32], [4.28, 6.12, 18.32], [2.88, 6.18, 19.64], [2.88, 0.08, 19.69], [5.76, 4.09, 19.71], [5.76, 0.01, 19.71], [2.88, 10.2, 19.71], [2.88, 4.09, 19.71], [0.0, 8.17, 19.71], [2.88, 8.1, 19.72], [2.88, 2.0, 19.78], [4.28, 2.06, 21.1], [1.48, 2.06, 21.1], [1.44, 6.12, 21.15], [4.32, 6.12, 21.15], [4.36, 10.19, 21.21], [1.4, 10.19, 21.21], [0.0, 10.3, 22.52], [5.76, 4.15, 22.57], [2.88, 8.18, 22.57], [2.88, 4.03, 22.61], [0.0, 2.01, 22.63], [-0.0, 8.16, 22.59], [2.88, 0.03, 22.58], [0.0, 12.17, 22.54], [0.0, 6.07, 22.64], [1.37, 6.13, 24.0], [4.4, 6.13, 24.0], [4.29, 10.17, 24.03], [1.47, 10.17, 24.03], [1.51, 2.05, 24.08], [4.25, 2.04, 24.08], [2.88, 1.96, 25.44], [2.88, 8.13, 25.41], [0.0, 0.02, 26.97], [5.76, 8.25, 25.36], [2.88, 6.11, 25.3], [2.88, 12.2, 25.64], [0.0, 3.89, 25.38], [2.88, 4.1, 25.43], [2.88, 10.26, 25.5], [4.24, 9.9, 26.83], [1.52, 9.9, 26.83], [4.24, 2.33, 26.88], [2.89, 9.72, 53.11], [2.92, 11.54, 53.62], [2.88, 2.66, 51.39], [5.74, 0.23, 50.99], [0.01, 2.81, 50.63], [2.9, 0.04, 50.84], [1.47, 10.61, 48.96], [4.34, 10.58, 48.94], [2.89, 3.0, 48.67], [0.01, 12.15, 48.93], [1.46, 1.49, 48.68], [4.32, 1.49, 48.67], [0.02, 9.21, 46.95], [2.9, 12.1, 46.95], [2.78, 9.42, 46.47], [5.66, 11.89, 46.47], [0.18, 0.32, 44.55], [3.06, 2.65, 44.55], [2.24, 0.72, 44.55], [5.12, 2.25, 44.55], [5.66, 11.9, 42.63], [2.78, 9.42, 42.63], [2.9, 12.11, 42.16], [0.02, 9.21, 42.16], [4.35, 1.5, 40.42], [1.47, 1.46, 40.42], [0.01, 12.19, 40.3], [2.89, 3.01, 40.3], [4.35, 10.64, 40.18], [1.46, 10.68, 40.18], [2.9, 0.04, 38.44], [0.02, 2.93, 38.44], [5.66, 0.24, 37.97], [2.78, 2.72, 37.97], [3.06, 9.49, 36.05], [0.18, 11.82, 36.05], [5.12, 9.89, 36.05], [2.24, 11.42, 36.05], [2.78, 2.72, 34.13], [5.66, 0.24, 34.13], [0.02, 2.93, 33.65], [2.9, 12.26, 33.66], [1.45, 10.67, 31.75], [4.3, 10.68, 31.75], [2.88, 3.02, 31.84], [0.0, 12.2, 31.61], [1.49, 1.47, 31.6], [4.32, 1.51, 31.59], [0.0, 9.13, 29.92], [2.89, 12.17, 29.86], [2.88, 8.91, 29.48], [0.0, 12.05, 29.39], [2.88, 3.9, 27.6], [1.52, 2.33, 26.88], [2.89, 3.6, 53.11], [2.92, 5.42, 53.62], [2.88, 8.77, 51.39], [5.74, 6.35, 50.99], [0.01, 8.93, 50.63], [2.9, 6.16, 50.84], [1.47, 4.5, 48.96], [4.34, 4.46, 48.94], [2.89, 9.12, 48.67], [0.01, 6.04, 48.93], [1.46, 7.6, 48.68], [4.32, 7.61, 48.67], [0.02, 3.09, 46.95], [2.9, 5.99, 46.95], [2.78, 3.3, 46.47], [5.66, 5.78, 46.47], [0.18, 6.44, 44.55], [3.06, 8.76, 44.55], [2.24, 6.83, 44.55], [5.12, 8.36, 44.55], [5.66, 5.78, 42.63], [2.78, 3.3, 42.63], [2.9, 5.99, 42.16], [0.02, 3.09, 42.16], [4.35, 7.62, 40.42], [1.47, 7.58, 40.42], [0.01, 6.07, 40.3], [2.89, 9.13, 40.3], [4.35, 4.52, 40.18], [1.46, 4.56, 40.18], [2.9, 6.15, 38.44], [0.02, 9.05, 38.44], [5.66, 6.36, 37.97], [2.78, 8.84, 37.97], [3.06, 3.38, 36.05], [0.18, 5.7, 36.05], [5.12, 3.77, 36.05], [2.24, 5.31, 36.05], [2.78, 8.84, 34.13], [5.66, 6.36, 34.13], [0.02, 9.05, 33.65], [2.9, 6.15, 33.66], [1.44, 4.53, 31.97], [4.33, 4.52, 31.98], [2.88, 9.13, 31.86], [0.0, 6.07, 31.76], [1.44, 7.62, 31.78], [4.37, 7.67, 31.78], [0.0, 3.17, 29.88], [2.89, 6.08, 30.11], [2.88, 3.41, 29.54], [5.75, 5.9, 29.6], [2.88, 8.27, 27.6], [2.88, 6.12, 27.31]], "largest_force_eV_per_A": 0.04}, "notes_on_the_results": {"warnings": ["Ba₃MgNb₂O₉'s bare levels, and so the dipole, are those of its partly filled plane, and may be far from a real surface's. So may the line-up, where the crystals hardly bond.", "Alone, the slab of Ba₂In₂O₅ has states deep in its gap, as a face that isn't fully reconstructed does. Its bare levels, the dipole and the work may therefore be far from a real surface's, and so may the line-up where the crystals hardly bond.", "The joined cell has rearranged, moving an atom of Ba in Ba₃MgNb₂O₉ by 1.5 Å and an atom of O in Ba₂In₂O₅ by 1.9 Å, and another search could end elsewhere.", "The crystals have begun to react or mix, and the values include that. These atoms have lost at least half of their shortest bonds to their own crystal, and are bonded to the other: 1 Ba of Ba₃MgNb₂O₉ (from O to O).", "Alone, the slab of Ba₂In₂O₅ has rearranged, moving an atom of In by 3.2 Å. Its bare levels are that slab's, and the work is measured against it."]}, "run_times": ["structure search with the learned potential PET-MAD and D3 (213 atoms): 897 s on 16 vCPUs (AMD EPYC).", "r²SCAN+rVV10 potentials and edges of a bulk crystal in our DFT code, 2 runs (15 to 18 atoms): 8 to 17 s each on 16 vCPUs (AMD EPYC).", "HSE06 band edges of a bulk crystal in our DFT code (15 atoms): 10 s on 16 vCPUs (AMD EPYC).", "HSE06 band edges of a bulk crystal in our DFT code (18 atoms): 14 s on 60 vCPUs (AMD EPYC).", "r²SCAN+rVV10 relaxation of a slab in our DFT code, 3 runs (105 to 213 atoms): 122 to 1,149 s each on 16 vCPUs (AMD EPYC, Intel Xeon).", "r²SCAN+rVV10 single point of a slab in our DFT code, 3 runs (105 to 213 atoms): 71 to 350 s each on 16 vCPUs (Intel Xeon)."]}